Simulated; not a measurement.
{"series": "Adsorption of the chlorosilanes on chlorinated rutile TiO₂(110), with 2.6 terminal Cl and 2.6 bridging Cl per nm², beyond DFT", "what_changes": "the number of Cl", "about": "These values are gathered from the members' own records, and the series may have further members that aren't given here. A pair of members is compared in the methods that have both. The methods disagree on it if two put it in opposite orders, each by more than any stated margin, and it's otherwise too close to tell if one is within that margin. Signs are counted likewise. A percentage is null where the mean size is within the margin. Agreement between methods doesn't show that they're right.", "quantities": [{"quantity": "adsorption energy, in eV", "methods_and_checks": ["Plane-wave PAW DFT, with one adsorbate in a periodic slab's cell. A learned potential proposed the poses, r²SCAN+rVV10 relaxed the best, and the other functionals took its lowest structure, which they relaxed again on metals and left as it was elsewhere, so another form may be lower in them. Each value is for the lowest structure found in which the adsorbate stays whole, counted from the clean slab and the free adsorbate, and is negative for binding. A member that reacted in every start, or in effect in its lowest structure, is missing. Reactions weren't searched for and no barrier was calculated, so a member with no remark on a lower product may be only metastable too. Members can also differ in their cell, as each one's coverage shows, and unlike surfaces in their slab's thickness and in how fully they're ended. The methods beyond DFT are single points on r²SCAN+rVV10's structures. The RPA takes the whole slab and PBEsol's orbitals, and rSE adds renormalised single excitations. A CCSD(T)-corrected value is RPA+rSE's on the slab, or failing that r²SCAN+rVV10's, plus CCSD(T)'s difference from it on a capped cluster."], "members": [{"member": "SiH4", "note": "0.9 per nm²; H bonded to the surface's Ti at 2.19 Å; the search also met a lower product of a reaction, at -1.62 eV in r²SCAN+rVV10; in r²SCAN+rVV10 its class is unchecked against measurements; in RPA+rSE its class is unchecked against measurements", "RPA+rSE": -0.62, "RPA": -0.43, "r²SCAN+rVV10": -0.56, "rev-vdW-DF2": -0.48, "RPBE-D3": -0.52, "HSE06-D3": -0.68, "ωB97M-V": -0.63}, {"member": "SiCl4", "note": "0.9 per nm²; Cl partly bonded to the surface's Ti at 3.10 Å; in r²SCAN+rVV10 its class is unchecked against measurements; in RPA+rSE its class is unchecked against measurements", "RPA+rSE": -0.58, "RPA": -0.43, "r²SCAN+rVV10": -0.55, "rev-vdW-DF2": -0.46, "RPBE-D3": -0.46, "HSE06-D3": -0.74, "ωB97M-V": -0.63}], "agreement": {"margin": 0.05, "all methods": {"on_each_member's_sign": {"agree": 2, "disagree": 0}, "on_each_pair's_order": {"agree": 0, "disagree": 1}}, "RPA against RPA+rSE": {"on_each_member's_sign": {"agree": 2, "disagree": 0}, "on_each_pair's_order": {"agree": 0, "disagree": 0, "too_close_to_tell": 1}, "mean_difference": 0.17, "mean_absolute_difference_as_percent_of_the_mean_size": 28.3, "mean_absolute_difference_in_changes_between_members_as_percent_of_their_mean_size": null}, "r²SCAN+rVV10 against RPA+rSE": {"on_each_member's_sign": {"agree": 2, "disagree": 0}, "on_each_pair's_order": {"agree": 0, "disagree": 0, "too_close_to_tell": 1}, "mean_difference": 0.045, "mean_absolute_difference_as_percent_of_the_mean_size": 7.5, "mean_absolute_difference_in_changes_between_members_as_percent_of_their_mean_size": null}, "rev-vdW-DF2 against RPA+rSE": {"on_each_member's_sign": {"agree": 2, "disagree": 0}, "on_each_pair's_order": {"agree": 0, "disagree": 0, "too_close_to_tell": 1}, "mean_difference": 0.13, "mean_absolute_difference_as_percent_of_the_mean_size": 21.7, "mean_absolute_difference_in_changes_between_members_as_percent_of_their_mean_size": null}, "RPBE-D3 against RPA+rSE": {"on_each_member's_sign": {"agree": 2, "disagree": 0}, "on_each_pair's_order": {"agree": 0, "disagree": 0, "too_close_to_tell": 1}, "mean_difference": 0.11, "mean_absolute_difference_as_percent_of_the_mean_size": 18.3, "mean_absolute_difference_in_changes_between_members_as_percent_of_their_mean_size": null}, "HSE06-D3 against RPA+rSE": {"on_each_member's_sign": {"agree": 2, "disagree": 0}, "on_each_pair's_order": {"agree": 0, "disagree": 0, "too_close_to_tell": 1}, "mean_difference": -0.11, "mean_absolute_difference_as_percent_of_the_mean_size": 18.3, "mean_absolute_difference_in_changes_between_members_as_percent_of_their_mean_size": null}, "ωB97M-V against RPA+rSE": {"on_each_member's_sign": {"agree": 2, "disagree": 0}, "on_each_pair's_order": {"agree": 0, "disagree": 0, "too_close_to_tell": 1}, "mean_difference": -0.03, "mean_absolute_difference_as_percent_of_the_mean_size": 5.0, "mean_absolute_difference_in_changes_between_members_as_percent_of_their_mean_size": null}}}]}